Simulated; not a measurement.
{"formula": "RaCeCuS3", "space_group": "Cmcm", "property": "band gap", "method": {"name": "HSE06, without phonons or spin–orbit coupling", "program": "dft", "known_error": "We have no test on such magnets, and in our tests on 44 magnetic insulators of 3d metals HSE06 missed the measured gap by 0.7 eV on average."}, "notes": ["Whether the gap is direct is judged in the zone of the magnetic cell, which is twice as large as the crystal's primitive cell and folds its bands.", "Spin–orbit coupling, which is left out, splits a partly filled f shell, and may change this gap markedly.", "The remaining notes are on the crystal's structure and ground state.", "Nearly all the compounds of Ra from which the hull is built are copies of like elements' compounds, so a missing competing phase is likelier than usual.", "r²SCAN leaves the 4f electron of trivalent Ce at the Fermi level, which can make an insulator a metal. A partly filled 4f shell has several states in r²SCAN, and a calculation can end in one that is up to 0.1 eV per atom above the lowest.", "r²SCAN+rVV10 can choose the wrong magnetic order, or give one to a crystal that really has none."], "caution": "The crystal's structure or ground state is in some doubt; see the notes after the results.", "structure": {"cell": {"a": 4.143, "b": 13.718, "c": 10.631}, "sites": [["Ra", "4c", 0, 0.2581, 0.25], ["Ce", "4a", 0, 0, 0], ["Cu", "4c", 0, 0.5351, 0.25], ["S", "4c", 0, 0.939, 0.25], ["S", "8f", 0, 0.3671, 0.5702]], "relaxed_in": "r²SCAN+rVV10", "starting_structure": "a guess, made by putting other elements into another crystal's structure, with its cell estimated from like compounds, by learned potentials and a fit to DFT's volumes"}, "values": {"band_gap_eV": 2.33, "gap_type": "indirect", "least_direct_gap_eV": 2.4, "band_gap_with_spin_orbit_eV": null}, "ground_state": {"method": "r²SCAN+rVV10", "program": "dft", "energy_above_hull_meV_per_atom": 0, "band_gap_eV": 0.29, "band_gap_with_spin_orbit_eV": 0.27, "magnetic_order": "antiferromagnetic", "kind_of_order_is_decided_in_this_method": false}, "notes_on_the_results": {"notes": ["HSE06 with spin–orbit coupling isn't set up here for magnets. The change that the coupling makes in r²SCAN+rVV10 would leave a gap of 2.30 eV, but what it does to this partly filled shell there needn't hold in HSE06.", "The remaining notes are on the crystal's structure and ground state.", "The magnetic order is undecided, since the lowest states are too close to rank with confidence.", "The gap depends on the order: in r²SCAN+rVV10 and on the same k-points, another state, with a net moment of 1.0 μB per formula unit, has a gap that is 0.08 eV narrower.", "The ground state's band edges weren't searched for again with spin–orbit coupling, so its gap with that may be too wide."]}, "run_times": {"this_property": ["HSE06 single point with band energies, with its SCF unconverged, 2 runs (24 atoms, 6 k-points, bands at 1 k-point, spin-polarised): 75 s to 2.7 min each on 32 vCPUs (Intel Xeon).", "PBEsol+U single point, 2 runs (24 atoms, 4 k-points, spin-polarised): 37 s to 8.9 min each on 4 vCPUs (Intel Xeon).", "PBEsol+U search for the lowest filling of the orbitals (24 atoms, 4 k-points, spin-polarised, light settings): 2.3 min on 4 vCPUs (Intel Xeon).", "HSE06 single point with band energies (24 atoms, 6 k-points, bands at 1 k-point, spin-polarised): 5.8 min on 32 vCPUs (Intel Xeon).", "Together these used 6.0 vCPU-hours."]}}